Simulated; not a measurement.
{"material": "Fm-3m NdSb(100) on R-3m RbLaO₂(0001)", "family": "metals on semiconductors and insulators", "design": {"substrate": "RbLaO2", "film": "NdSb", "fit": 1}, "method": "One abrupt interface between two stoichiometric slabs in vacuum, at 0 K, with the film strained to the substrate. Indices are on the axes of each space group's standard setting. Each crystal was relaxed beforehand in r²SCAN+rVV10 in VASP. The learned potential PET-MAD ranked its faces and endings, and with D3 chose the arrangement, and but for magnetic metals and some other magnets set the film's thinning and inner displacements and each slab's far face, which DFT holds as they are. r²SCAN+rVV10 in our DFT code (PAW, 480 eV, dipole correction) relaxed up to 6 Å on each side of the interface, and the same atoms of each slab alone, for up to three pairs of endings. The values are those of the pair with the highest work of separation less the cost of its two cuts, which is the potential's less what the bare slabs gain in DFT. Band edges are those of the unstrained bulk crystals in HSE06, plus any spin–orbit shift from r²SCAN in VASP, lined up by the atoms' potentials in each slab's middle, and followed to the interface along any field there.", "check_against_measurements": {"summary": "The barriers were compared with published measurements on 249 pairs, whatever face was measured and with a pair's two barriers related by its measured gap, and were 0.45 eV off for electrons and 0.53 for holes (root mean square), with the largest misses on wide gaps. Their differences between two substrates under one metal beat predicting none, though for electrons only narrowly without the gaps of over 5 eV, but those between two metals on one substrate didn't: they were 0.44 eV off against 0.38, though 70% of those measured at 0.2 eV or more had the right sign. The works were compared with those of 62 pairs, mostly from liquid drops on ceramics or glass and then raised by 28% (the median by which the solid metals' calculated surface energies exceed their liquids' measured surface tensions), and were 0.76 J/m² too high on average, most of all on nitrides, SiC and diamond, and their differences were worse than predicting none (1.04 against 0.54 J/m²). The dipole is unchecked. Where two metals' barriers were calculated to differ by 0.65 eV or more, the measured difference was typically a third of that, so a ranking of metals is the calculation's, and may not hold in real contacts. The 25 electron barriers that were calculated at 0.6 eV or less, with 1.5 eV or more for holes, were 0.5 eV too low on average. About a fifth of the library was added after this comparison: most of its magnets, ordered alloys and semimetals, every crystal of over 24 atoms, and those with Pr, Nd or a noble gas. Eleven electron barriers with those metals, seven of them Cr's, were then 0.77 eV off, or 0.43 without Cr on BN, which was 2.2 eV too low. Three more were stopped unfinished.", "properties": {"electron barrier": {"bar": "missed, with an error in a change of substrate of 0.63 eV, against a bar of 0.40 and 1.31 for predicting no change", "least_change_taken_as_resolved": "0.65 eV"}, "hole barrier": {"bar": "missed, with an error in a change of substrate of 0.80 eV, against a bar of 0.40 and 1.71 for predicting no change", "least_change_taken_as_resolved": "0.8 eV"}}, "failed": {"a barrier's change between two metals on one substrate": "an error of 0.44 eV, against a bar of 0.40 and 0.38 for predicting no change", "work of separation": "an error in a change of 1.04 J/m², against a bar of 0.45 and 0.54 for predicting no change"}}, "known_limit": "Against measurements of liquid metals on crystals with a gap, this method's works of separation did worse than predicting no change. They are those of ideal, clean faces, and can be many times the measured ones, above all on diamond, SiC and nitrides. Our DFT code often warns that a k-mesh, which is shifted off Γ, lacks the crystal's symmetry. For 107 bulk crystals with that warning, the HSE06 gaps were within 0.1 eV of VASP's. Its effect on the slabs is untested.", "warnings": ["The 4f electrons of Nd are held in the core, as for a trivalent atom, by pslibrary's PAW files with an added f projector that was set by agreement with VASP.", "Nothing tests how far the two crystals would react in time, or whether this interface could be grown. Other faces, endings or oxygen contents can give very different values."], "caution": "Some of these results are doubtful; see the notes after them.", "substrate": {"formula": "RbLaO2", "space_group": "R-3m", "lattice_lengths_A": [3.722, 3.722, 19.47], "face": "(0001)", "cells_in_the_ending": 2, "outer_planes_before_relaxing": "Rb, O₂ at 2.1 Å", "on_the_relaxed_bare_face": "each element's outermost atom lies at a depth of 0.0 Å for Rb, 1.7 Å for O and 2.8 Å for La", "hse06_gap_eV": 4.75, "r2scan_rvv10_gap_without_spin_orbit_coupling_eV": 3.78, "spin_orbit_coupling_included": true, "bare_ionisation_energy_eV": 2.48, "bare_electron_affinity_eV": -2.27}, "film": {"formula": "NdSb", "space_group": "Fm-3m", "lattice_lengths_A": [6.386, 6.386, 6.386], "face": "(100)", "cells_in_the_ending": 1, "outer_planes_before_relaxing": "NdSb, NdSb at 3.2 Å", "on_the_relaxed_bare_face": "each element's outermost atom lies at a depth of 0.0 Å for Sb and 0.2 Å for Nd", "note": "The lattice lengths are the unstrained crystal's, and the bare levels the strained film's.", "bare_work_function_eV": 3.98}, "fit": "6 cells of NdSb(100) on 10 of RbLaO₂(0001), with [03-1] along [5-1-40], in 120.0 Å² and 168 atoms; the film is strained by +0.9% and −2.9% in the plane and +0.4% along its normal", "values": {"electron_barrier_eV": 4.03, "hole_barrier_eV": 0.71, "work_of_separation_J_per_m2": 0.26, "shortest_distance_across_A": 3.91, "interface_dipole_eV": 2.22}, "standard_errors": {}, "definitions": {"electron_barrier_eV": "The substrate's conduction edge less the Fermi level.", "hole_barrier_eV": "The Fermi level less the substrate's valence edge.", "work_of_separation_J_per_m2": "The energy to part the interface into two relaxed slabs, with the film still strained.", "shortest_distance_across_A": "The shortest distance between an atom of the substrate and one of the film.", "interface_dipole_eV": "How far joining raises the film's levels against the substrate's, from where a common vacuum level puts them."}, "search": ["the learned potential PET-MAD, with D3's dispersion, relaxed 32 placings, and has a work of separation of 0.46 J/m² for this one", "RbLaO₂(0001) is made neutral by a partly filled outer plane, and ends, before relaxing and in 2 cells of its face, in Rb, O₂ at 2.1 Å", "NdSb ends, before relaxing and in one cell of its face, in NdSb, NdSb at 3.2 Å", "the potential has no spin, and was given La in place of Nd"], "other_endings": [], "bonding": "shortest distance across 3.91 Å (Sb–Rb, the film's atom first); contacts within 1.17 times their covalent radii and 0.7 Å of both atoms' shortest: Sb–Rb 4.2 per nm² at 3.91–4.13 Å, Nd–Rb 5.8 per nm² at 4.15–4.58 Å", "structure": {"cell_A": [[-1.861, -9.671, 0.0], [11.167, -6.447, 0.0], [0.0, 0.0, 46.08]], "symbols": "Rb O O La La O O Rb Rb O O La La O O Rb Rb O O La La O O Rb Rb O O La La O O Rb Rb O O La La O O Rb Rb O O La La O O Rb Rb O O La La O O Rb Rb O O La La O O Rb Rb O O La La O O Rb Rb O O La La O O Rb Rb O O La La O O Rb Rb O O La La O O Rb Rb O O La La O O Rb Rb O O La La O O Rb Rb O O La La O O Rb Nd Sb Nd Sb Nd Sb Nd Sb Nd Sb Nd Sb Nd Sb Nd Sb Nd Sb Nd Sb Nd Sb Nd Sb Nd Sb Nd Sb Nd Sb Nd Sb Nd Sb Nd Sb Nd Sb Nd Sb Nd Sb Nd Sb Nd Sb Nd Sb", "substrate_atoms": 120, "positions_from_the_learned_potential_A": [[5.39, -3.34, 6.8], [3.77, -4.27, 8.76], [3.61, -10.81, 8.57], [5.58, -11.82, 9.7], [3.7, -2.16, 9.93], [3.76, -12.87, 11.07], [5.52, -9.71, 10.99], [3.72, -10.75, 13.04], [3.72, -4.3, 13.04], [1.86, -11.82, 15.09], [5.58, -11.82, 15.09], [1.86, -3.22, 16.29], [3.72, -12.89, 16.29], [3.72, -10.75, 17.48], [3.72, -4.3, 17.48], [5.58, -11.82, 19.53], [3.72, -2.15, 19.53], [5.55, -3.25, 21.44], [1.93, -3.19, 21.53], [3.72, -4.3, 22.85], [3.74, -10.75, 22.62], [5.53, -11.86, 23.75], [1.96, -11.76, 23.92], [3.9, -12.81, 25.8], [1.67, -9.78, 6.8], [0.05, -10.71, 8.76], [1.74, -7.59, 8.57], [3.72, -8.59, 9.7], [-0.02, -8.6, 9.93], [1.9, -9.65, 11.07], [3.66, -6.49, 10.99], [1.86, -7.52, 13.04], [1.86, -1.07, 13.04], [0.0, -8.6, 15.09], [3.72, -8.6, 15.09], [-1.86, -9.67, 16.29], [1.86, -9.67, 16.29], [1.86, -7.52, 17.48], [1.86, -1.07, 17.48], [3.72, -8.6, 19.53], [-0.0, -8.6, 19.53], [1.83, -9.69, 21.44], [-1.81, -9.64, 21.53], [1.86, -1.08, 22.85], [1.88, -7.52, 22.62], [3.67, -8.63, 23.74], [0.11, -8.54, 23.92], [2.06, -9.55, 25.77], [-0.2, -6.56, 6.8], [9.36, -13.94, 8.76], [-0.12, -4.36, 8.57], [1.86, -5.37, 9.7], [9.29, -11.83, 9.93], [0.04, -6.42, 11.07], [1.79, -3.26, 10.99], [0.0, -4.3, 13.04], [9.31, -13.97, 13.04], [9.31, -11.82, 15.09], [1.86, -5.37, 15.09], [7.44, -12.89, 16.29], [-0.0, -6.45, 16.29], [-0.0, -4.3, 17.48], [9.31, -13.97, 17.48], [1.86, -5.37, 19.53], [9.31, -11.82, 19.53], [-0.03, -6.46, 21.44], [7.5, -12.87, 21.53], [9.3, -13.98, 22.84], [0.01, -4.3, 22.63], [1.81, -5.41, 23.75], [9.41, -11.77, 23.92], [0.17, -6.36, 25.78], [9.11, -9.78, 6.8], [7.5, -10.71, 8.76], [9.19, -7.59, 8.57], [-0.0, -2.15, 9.7], [7.43, -8.6, 9.93], [9.35, -9.65, 11.07], [11.1, -6.49, 10.99], [9.31, -7.52, 13.04], [7.44, -10.75, 13.04], [7.44, -8.6, 15.09], [0.0, -2.15, 15.09], [5.58, -9.67, 16.29], [9.31, -9.67, 16.29], [9.31, -7.52, 17.48], [7.44, -10.75, 17.48], [0.0, -2.15, 19.53], [7.44, -8.6, 19.53], [9.28, -9.69, 21.44], [5.64, -9.65, 21.53], [7.44, -10.76, 22.86], [9.32, -7.52, 22.62], [-0.05, -2.19, 23.76], [7.55, -8.55, 23.93], [9.52, -9.56, 25.79], [7.25, -6.56, 6.8], [5.64, -7.49, 8.76], [7.33, -4.36, 8.57], [7.44, -15.04, 9.7], [5.56, -5.38, 9.93], [7.48, -6.42, 11.07], [7.38, -12.93, 10.99], [5.58, -13.97, 13.04], [5.58, -7.52, 13.04], [5.58, -5.37, 15.09], [7.44, -15.04, 15.09], [3.72, -6.45, 16.29], [7.44, -6.45, 16.29], [7.44, -4.3, 17.48], [5.58, -7.52, 17.48], [9.31, -5.37, 19.53], [5.58, -5.37, 19.53], [7.42, -6.47, 21.45], [3.79, -6.42, 21.53], [5.57, -7.53, 22.85], [5.6, -13.97, 22.63], [9.26, -5.41, 23.75], [5.69, -5.31, 23.92], [7.63, -6.35, 25.78], [4.8, -8.25, 39.1], [2.01, -6.64, 39.28], [2.01, -6.65, 35.93], [4.8, -8.26, 35.91], [4.8, -8.25, 32.65], [2.01, -6.63, 32.7], [2.03, -6.61, 29.58], [4.79, -8.25, 29.13], [6.04, -12.55, 39.1], [3.25, -10.94, 39.28], [3.25, -10.94, 35.93], [6.04, -12.55, 35.91], [6.04, -12.55, 32.65], [3.25, -10.93, 32.72], [3.25, -10.92, 29.61], [6.01, -12.58, 29.14], [9.14, -7.18, 39.1], [6.35, -5.57, 39.28], [6.35, -5.57, 35.93], [9.14, -7.18, 35.91], [9.14, -7.18, 32.64], [6.35, -5.56, 32.71], [6.33, -5.58, 29.6], [9.14, -7.21, 29.17], [-0.78, -5.03, 39.1], [7.59, -9.86, 39.28], [7.59, -9.87, 35.93], [-0.78, -5.03, 35.91], [-0.79, -5.02, 32.64], [7.58, -9.86, 32.68], [7.56, -9.89, 29.55], [-0.79, -5.01, 29.2], [0.46, -9.33, 39.1], [8.83, -14.16, 39.28], [8.83, -14.17, 35.93], [0.46, -9.33, 35.91], [0.45, -9.32, 32.65], [8.83, -14.16, 32.67], [8.82, -14.16, 29.5], [0.47, -9.28, 29.19], [3.56, -3.95, 39.1], [0.77, -2.34, 39.28], [0.77, -2.35, 35.93], [3.56, -3.96, 35.91], [3.56, -3.95, 32.65], [0.77, -2.34, 32.67], [0.79, -2.32, 29.51], [3.58, -3.93, 29.15]], "relaxed_positions_A": [[5.39, -3.34, 6.8], [3.77, -4.27, 8.76], [3.61, -10.81, 8.57], [5.58, -11.82, 9.7], [3.7, -2.16, 9.93], [3.76, -12.87, 11.07], [5.52, -9.71, 10.99], [3.72, -10.75, 13.04], [3.72, -4.3, 13.04], [1.86, -11.82, 15.09], [5.58, -11.82, 15.09], [1.86, -3.22, 16.29], [3.72, -12.89, 16.29], [3.72, -10.75, 17.48], [3.72, -4.3, 17.48], [5.58, -11.82, 19.53], [3.72, -2.15, 19.53], [5.54, -3.26, 21.51], [1.93, -3.19, 21.61], [3.72, -4.31, 22.9], [3.74, -10.74, 22.64], [5.51, -11.86, 23.8], [1.98, -11.75, 23.99], [3.9, -12.81, 25.78], [1.67, -9.78, 6.8], [0.05, -10.71, 8.76], [1.74, -7.59, 8.57], [3.72, -8.59, 9.7], [-0.02, -8.6, 9.93], [1.9, -9.65, 11.07], [3.66, -6.49, 10.99], [1.86, -7.52, 13.04], [1.86, -1.07, 13.04], [0.0, -8.6, 15.09], [3.72, -8.6, 15.09], [-1.86, -9.67, 16.29], [1.86, -9.67, 16.29], [1.86, -7.52, 17.48], [1.86, -1.07, 17.48], [3.72, -8.6, 19.53], [0.0, -8.6, 19.53], [1.81, -9.7, 21.51], [-1.79, -9.64, 21.6], [1.86, -1.08, 22.89], [1.88, -7.52, 22.64], [3.65, -8.64, 23.79], [0.12, -8.53, 23.98], [2.04, -9.56, 25.76], [-0.2, -6.56, 6.8], [9.36, -13.94, 8.76], [-0.12, -4.36, 8.57], [1.86, -5.37, 9.7], [9.29, -11.83, 9.93], [0.04, -6.42, 11.07], [1.79, -3.26, 10.99], [0.0, -4.3, 13.04], [9.31, -13.97, 13.04], [9.31, -11.82, 15.09], [1.86, -5.37, 15.09], [7.44, -12.89, 16.29], [0.0, -6.45, 16.29], [0.0, -4.3, 17.48], [9.31, -13.97, 17.48], [1.86, -5.37, 19.53], [9.31, -11.82, 19.53], [-0.05, -6.48, 21.51], [7.51, -12.86, 21.61], [9.3, -13.98, 22.89], [0.01, -4.3, 22.64], [1.79, -5.42, 23.81], [9.43, -11.76, 23.99], [0.16, -6.36, 25.76], [9.11, -9.78, 6.8], [7.5, -10.71, 8.76], [9.19, -7.59, 8.57], [-0.0, -2.15, 9.7], [7.43, -8.6, 9.93], [9.35, -9.65, 11.07], [11.1, -6.49, 10.99], [9.31, -7.52, 13.04], [7.44, -10.75, 13.04], [7.44, -8.6, 15.09], [0.0, -2.15, 15.09], [5.58, -9.67, 16.29], [9.31, -9.67, 16.29], [9.31, -7.52, 17.48], [7.44, -10.75, 17.48], [0.0, -2.15, 19.53], [7.44, -8.6, 19.53], [9.26, -9.7, 21.51], [5.66, -9.63, 21.61], [7.44, -10.75, 22.9], [9.32, -7.52, 22.64], [-0.07, -2.19, 23.81], [7.57, -8.53, 24.0], [9.51, -9.56, 25.77], [7.25, -6.56, 6.8], [5.64, -7.49, 8.76], [7.33, -4.36, 8.57], [7.44, -15.04, 9.7], [5.56, -5.38, 9.93], [7.48, -6.42, 11.07], [7.38, -12.93, 10.99], [5.58, -13.97, 13.04], [5.58, -7.52, 13.04], [5.58, -5.37, 15.09], [7.44, -15.04, 15.09], [3.72, -6.45, 16.29], [7.44, -6.45, 16.29], [7.44, -4.3, 17.48], [5.58, -7.52, 17.48], [9.31, -5.37, 19.53], [5.58, -5.37, 19.53], [7.4, -6.48, 21.51], [3.8, -6.41, 21.61], [5.58, -7.53, 22.9], [5.6, -13.97, 22.65], [9.24, -5.42, 23.81], [5.71, -5.3, 24.0], [7.64, -6.36, 25.76], [4.79, -8.24, 38.99], [2.0, -6.63, 39.17], [2.0, -6.63, 35.83], [4.79, -8.24, 35.81], [4.79, -8.24, 32.62], [2.0, -6.63, 32.66], [2.02, -6.62, 29.6], [4.78, -8.25, 29.32], [6.03, -12.54, 38.99], [3.24, -10.93, 39.17], [3.24, -10.93, 35.83], [6.03, -12.54, 35.81], [6.04, -12.55, 32.62], [3.24, -10.93, 32.68], [3.24, -10.92, 29.63], [6.01, -12.56, 29.32], [9.13, -7.17, 38.99], [6.34, -5.55, 39.17], [6.34, -5.56, 35.83], [9.13, -7.17, 35.81], [9.14, -7.17, 32.61], [6.34, -5.56, 32.68], [6.33, -5.57, 29.62], [9.13, -7.19, 29.32], [-0.79, -5.02, 38.99], [7.58, -9.85, 39.17], [7.58, -9.86, 35.83], [-0.79, -5.02, 35.81], [-0.79, -5.02, 32.61], [7.58, -9.86, 32.65], [7.56, -9.87, 29.58], [-0.79, -5.01, 29.32], [0.45, -9.31, 38.99], [8.82, -14.15, 39.17], [8.82, -14.16, 35.83], [0.45, -9.32, 35.81], [0.44, -9.31, 32.62], [8.82, -14.15, 32.64], [8.81, -14.16, 29.54], [0.46, -9.29, 29.33], [3.55, -3.94, 38.99], [0.76, -2.33, 39.17], [0.76, -2.34, 35.83], [3.55, -3.95, 35.81], [3.55, -3.94, 32.62], [0.76, -2.33, 32.64], [0.78, -2.33, 29.55], [3.57, -3.93, 29.33]], "largest_force_eV_per_A": 0.014}, "notes_on_the_results": {"warnings": ["Alone, the slab of RbLaO₂ has states deep in its gap, as a face that isn't fully reconstructed does. Its bare levels, the dipole and the work may therefore be far from a real surface's, and so may the line-up where the crystals hardly bond.", "NdSb has few states at its Fermi level, which its faces, strain or doping can therefore move, and it's calculated without spin–orbit coupling."]}, "run_times": ["structure search with the learned potential PET-MAD and D3 (168 atoms): 184 s on 16 vCPUs (AMD EPYC).", "r²SCAN+rVV10 potentials and edges of a bulk crystal in our DFT code (4 atoms): 8 s on 16 vCPUs (AMD EPYC).", "HSE06 band edges of a bulk crystal in our DFT code (4 atoms): 8 s on 16 vCPUs (AMD EPYC).", "r²SCAN+rVV10 relaxation of a slab in our DFT code, 3 runs (48 to 168 atoms): 88 to 872 s each on 16 vCPUs (Intel Xeon).", "r²SCAN+rVV10 single point of a slab in our DFT code, 2 runs (120 to 168 atoms): 230 to 755 s each on 60 vCPUs (AMD EPYC, Intel Xeon).", "r²SCAN+rVV10 single point of a slab in our DFT code (48 atoms): 50 s on 16 vCPUs (Intel Xeon)."]}